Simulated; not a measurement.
{"formula": "Y6Ni2Ge", "space_group": "Immm", "property": "plasma frequency and Fermi velocity", "method": {"name": "r²SCAN", "program": "The DFT code and BoltzTraP2 26.3.1", "known_error": "In our tests on 28 metals, its plasma frequencies missed the measured ones by 13% in the median and were mostly too high, most of all in the magnets Fe and FeSn, at 1.7 and 2.6 times the measured."}, "notes": ["BoltzTraP2 interpolated the bands from 591 irreducible k-points. The sums over the Fermi surface are at 300 K, without spin–orbit coupling. The plasma frequency is Drude's, unscreened. All electrons are taken to have one mean free path λ, which isn't calculated. Correlations that make electrons heavier are left out.", "These are the figures of the magnetic order that is given, and can change much with that order."], "caution": "The crystal's structure or ground state is in some doubt; see the notes after the results.", "values": {"plasma_frequency_eV": 1.65, "rms_fermi_velocity_1e5_m_per_s": 1.65, "resistivity_times_mean_free_path_1e-16_ohm_m2": 33.8, "lowest_plasma_frequency_eV": 1.59, "highest_plasma_frequency_eV": 1.68, "resistivity_times_mean_free_path_along_best_axis_1e-16_ohm_m2": 33.1, "resistivity_times_mean_free_path_along_worst_axis_1e-16_ohm_m2": 35.2, "spin_polarisation_of_current_percent": 5}, "structure": {"cell": {"a": 9.267, "b": 9.698, "c": 9.922}, "sites": [["Y", "8l", 0, 0.3058, 0.2325], ["Y", "8m", 0.1891, 0, 0.1712], ["Y", "8n", 0.2835, 0.3217, 0], ["Ni", "4g", 0, 0.1545, 0], ["Ni", "4i", 0, 0, 0.3804], ["Ge", "2b", 0, 0.5, 0.5], ["Ge", "2d", 0.5, 0, 0.5]], "relaxed_in": "r²SCAN", "starting_structure": "a guess, made by putting other elements into a known structure and scaling its cell"}, "ground_state": {"method": "r²SCAN", "program": "dft", "energy_above_hull_meV_per_atom": 65, "magnetic_order": "ferromagnetic", "kind_of_order_is_decided_in_this_method": false}, "notes_on_the_results": {"notes": ["The plasma frequency is 1.68 eV along a, 1.67 along b and 1.59 along c, with a root mean square of 1.65.", "The resistivity times λ is 33.1 × 10⁻¹⁶ Ω m² along b, 33.2 along a and 35.2 along c, with a harmonic mean of 33.8.", "The mean plasma frequency is 1.19 eV for the majority spin and 1.13 eV for the minority spin, which add in squares. In these sums the two spins have 0.48 and 0.47 states per eV and atom, with root-mean-square velocities of 1.68 and 1.62 × 10⁵ m/s. With one relaxation time, the current's spin polarisation is 5%, in favour of the majority spin.", "The remaining notes are on the crystal's structure and ground state.", "The magnetic order is undecided, since the lowest states are too close to rank with confidence. DFT often gives a metal weak moments that the real one lacks, so this one's may not be real."]}, "run_times": {"this_property": ["r²SCAN single point with band energies, 8 runs (18 atoms, 6×6×6 k-mesh, spin-polarised): from 81 s (bands at 296 k-points) to 3.9 min (bands at 295 k-points) on 16 vCPUs, summing to 15 min.", "BoltzTraP2, band interpolation and Boltzmann transport, 4 runs (18 atoms): from 5 s (19 bands, 38 irreducible k-points) to 6 s (20 bands, 591 irreducible k-points) on 4 vCPUs (AMD EPYC), summing to 21 s.", "Together these used 4.1 vCPU-hours."]}}